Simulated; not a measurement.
{"series": "Diffusion of B along grain boundaries of Co (fcc)", "what_changes": "the boundary", "about": "These values are gathered from the members' own records, and the series may have further members that aren't given here. A pair of members is compared in the methods that have both. The methods disagree on it if two put it in opposite orders, each by more than any stated margin, and it's otherwise too close to tell if one is within that margin. Signs are counted likewise. A percentage is null where the mean size is within the margin. Agreement between methods doesn't show that they're right.", "quantities": [{"quantity": "activation energy in the easiest direction, in eV", "methods_and_checks": ["Each activation energy counts from the lowest state in its own cell, so a boundary that binds the mover can have a higher one than the crystal and still carry more. H, B, C, N and O were made to travel only as interstitials. This sort missed its lab check, of activation energies in metals. Differences between guests in one metal were off by 0.41 eV, or 148% of their measured size. Differences between metals' self-diffusion were off by 0.50 eV, or 54% of their measured size. Most guests' measurements are of the triple product, which includes segregation, and were compared with the route's top over the guest in the perfect crystal. The median of three of our higher-energy boundaries stood for a polycrystal. Each was taken in its easiest direction, though a real polycrystal needs the harder ones too."], "members": [{"member": "Σ3 (111)[1-10] symmetric tilt boundary"}, {"member": "Σ11 (113)[1-10] symmetric tilt boundary"}, {"member": "Σ3 (112)[1-10] symmetric tilt boundary"}, {"member": "Σ5 (310)[001] symmetric tilt boundary"}]}, {"quantity": "segregation energy of the lowest state, in eV (negative where it's bound)", "methods_and_checks": ["Each activation energy counts from the lowest state in its own cell, so a boundary that binds the mover can have a higher one than the crystal and still carry more. H, B, C, N and O were made to travel only as interstitials. This sort missed its lab check, of activation energies in metals. Differences between guests in one metal were off by 0.41 eV, or 148% of their measured size. Differences between metals' self-diffusion were off by 0.50 eV, or 54% of their measured size. Most guests' measurements are of the triple product, which includes segregation, and were compared with the route's top over the guest in the perfect crystal. The median of three of our higher-energy boundaries stood for a polycrystal. Each was taken in its easiest direction, though a real polycrystal needs the harder ones too."], "members": [{"member": "Σ3 (111)[1-10] symmetric tilt boundary"}, {"member": "Σ11 (113)[1-10] symmetric tilt boundary"}, {"member": "Σ3 (112)[1-10] symmetric tilt boundary"}, {"member": "Σ5 (310)[001] symmetric tilt boundary"}]}, {"quantity": "activation energy in the easiest direction less the perfect crystal's, in eV", "methods_and_checks": ["Each activation energy counts from the lowest state in its own cell, so a boundary that binds the mover can have a higher one than the crystal and still carry more. H, B, C, N and O were made to travel only as interstitials. This sort missed its lab check, of activation energies in metals. Differences between guests in one metal were off by 0.41 eV, or 148% of their measured size. Differences between metals' self-diffusion were off by 0.50 eV, or 54% of their measured size. Most guests' measurements are of the triple product, which includes segregation, and were compared with the route's top over the guest in the perfect crystal. The median of three of our higher-energy boundaries stood for a polycrystal. Each was taken in its easiest direction, though a real polycrystal needs the harder ones too."], "members": [{"member": "Σ3 (111)[1-10] symmetric tilt boundary"}, {"member": "Σ11 (113)[1-10] symmetric tilt boundary"}, {"member": "Σ3 (112)[1-10] symmetric tilt boundary"}, {"member": "Σ5 (310)[001] symmetric tilt boundary"}]}, {"quantity": "activation energy of that mover's dilute flux in the easiest direction less the perfect crystal's, in eV (with the segregation energy counted)", "methods_and_checks": ["Each activation energy counts from the lowest state in its own cell, so a boundary that binds the mover can have a higher one than the crystal and still carry more. H, B, C, N and O were made to travel only as interstitials. This sort missed its lab check, of activation energies in metals. Differences between guests in one metal were off by 0.41 eV, or 148% of their measured size. Differences between metals' self-diffusion were off by 0.50 eV, or 54% of their measured size. Most guests' measurements are of the triple product, which includes segregation, and were compared with the route's top over the guest in the perfect crystal. The median of three of our higher-energy boundaries stood for a polycrystal. Each was taken in its easiest direction, though a real polycrystal needs the harder ones too."], "members": [{"member": "Σ3 (111)[1-10] symmetric tilt boundary"}, {"member": "Σ11 (113)[1-10] symmetric tilt boundary"}, {"member": "Σ3 (112)[1-10] symmetric tilt boundary"}, {"member": "Σ5 (310)[001] symmetric tilt boundary"}]}]}